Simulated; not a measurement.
{"title": "O dissolved in VC, between its sites and at its vacancies", "series": ["Light impurities in VC, at C vacancies", "Light impurities in VC, at V vacancies", "Light impurities in VC, between the sites", "O in conducting carbides, at vacancies", "O in conducting carbides, between the sites"], "method": "Plane-wave PAW DFT in VASP 6.6.1, in a neutral periodic cell of the ideal crystal, of fixed size, with no spin–orbit coupling. The supercells have no spin, though PBEsol tested the guest's main structures for a moment. The learned potentials PET-MAD-S 1.6 and PET-OMAD-S 1.0 proposed structures and shaped the optimiser's steps, and give none of the values. r²SCAN relaxed them with quicker settings: a coarse 2×2×2 k-mesh, a smearing of 0.2 eV, a cutoff of 400 eV, and softer PAW datasets, some with fewer semicore shells. Those also gave the guest's force constants, by central differences with the host held still. Its final energies are single points at 500 eV, with the recommended or harder datasets, on a 5×5×5 mesh in the coarse mesh's density (Harris's energy), extrapolated from a smearing of 0.1 eV to none. For those each structure was given any symmetry that it had within 0.1 Å, and stretched to those datasets' lattice, which was relaxed at 800 eV. r²SCAN+rVV10, PBEsol and RPBE gave single points at those structures on the coarse mesh, stretched to each one's own lattice (for r²SCAN+rVV10 only to first order, by the pressure), and take r²SCAN's correction for the mesh and its force constants. Each relaxed its own gases and elements.", "search": "Each potential relaxed the guest from starts all over the crystal and within 2.8 Å of each vacancy, and shook the lowest forms. Forms with a neighbour of another element in the vacancy, and the guest at that neighbour's site, were also sought. r²SCAN screened the unlike low ones by single points, and relaxed the likeliest. A lower form can be missed, and the guest meets no other defect or guest. Twenty random cases were searched again, harder and from another seed but with the same potentials. They gave no lower interstitial, and one trap that was 0.04 eV lower. ", "definitions": "A solution energy is that of putting one guest atom in the crystal, in the lowest form found, and is positive where that costs energy. It's static unless it has the zero-point energies, of the guest and the gas alone. At a vacancy the guest may take the empty site or lie beside it, and the removed atom joins its own pure element (diamond; body-centred cubic V), so those energies are lower in a crystal that is poor in that element, and the sites are not for one equilibrium. A binding energy is that gained when an interstitial guest meets a vacancy that is already there. A solubility is the guests per host atom in equilibrium with 1 bar of each named gas, for an ideal gas and guests that don't meet. Above about −2 it only says how far the guest's activity must fall for the solution to be dilute, and any compound that the guest forms with the host would cap it. Values at a temperature count the guest's own harmonic vibrations and its equivalent places, but not the host's vibrations, expansion, melting or changes of phase, which can be worth a decade or two. A relaxation volume is the defect's swelling of the crystal at a fixed shape: the rise in the cell's pressure times its volume, over the bulk modulus for an even scaling of the perfect crystal. A free crystal's can differ much where the crystal is anisotropic or its atoms shift under pressure, and a small one even in sign. The strain energy is roughly what the even swelling would release, and hasn't been taken off.", "known_errors": "We found no sound measurement for this sort of guest and host, so these values are unchecked. In tests, a still finer mesh moved solution and binding energies by up to 0.07 eV (6%) in eight cases, harder datasets at 600 eV by up to 0.04 eV (1%) in six, and a self-consistent density moved five solution energies by up to 0.03 eV (1%). Seventeen metals' vacancies were within 3% of a second program's. The fine mesh's own correction can be 0.6 eV (20 to 60%), so the other methods, which borrow it, aren't wholly independent. The cell's size wasn't tested. Relaxation volumes come from the coarse mesh, and were up to 12% off for five interstitials, and probably about 20% for copper's vacancy, though one doubtful test gave 50%.", "doubts": ["In tests with spin in another program, r²SCAN gave this crystal moments, alone or around a vacancy, which are probably an error of that functional. These runs leave them out."], "host": {"name": "VC", "structure": "rock salt", "space_group": "Fm-3m (225)", "r²SCAN lattice constants, Å": [4.147, 4.147, 4.147], "r²SCAN bulk modulus, under a uniform stretch with no relaxation, GPa": 322, "supercell": "128 sites, about 12 Å or more from their images", "formation energy, eV per atom": {"r²SCAN": -0.58, "r²SCAN+rVV10": -0.59, "PBEsol": -0.53, "RPBE": -0.48}, "r²SCAN mean Bader charges, e": {"V": 1.58, "C": -1.58}}, "forms": {"as an interstitial": {"solution energy, eV": {"from O₂ gas": {"static": {"r²SCAN": 0.23, "r²SCAN+rVV10": 0.18, "PBEsol": 0.22, "RPBE": 0.56}, "with zero-point energies": {"r²SCAN": 0.24, "r²SCAN+rVV10": 0.2, "PBEsol": 0.24, "RPBE": 0.57}}, "from H₂O, leaving H₂": {"static": {"r²SCAN": 2.72, "r²SCAN+rVV10": 2.67, "PBEsol": 2.86, "RPBE": 2.92}, "with zero-point energies": {"r²SCAN": 2.48, "r²SCAN+rVV10": 2.43, "PBEsol": 2.63, "RPBE": 2.69}}}, "agreement": "r²SCAN, r²SCAN+rVV10, PBEsol and RPBE put the static solution energy from O₂ gas from 0.18 to 0.56 eV, a spread of 165% of r²SCAN's value.", "log₁₀ of the solubility in this form": {"under O₂": {"100 °C": {"r²SCAN": -7.0, "r²SCAN+rVV10": -6.4, "PBEsol": -7.0, "RPBE": -11.5}, "400 °C": {"r²SCAN": -5.6, "r²SCAN+rVV10": -5.2, "PBEsol": -5.6, "RPBE": -8.1}, "800 °C": {"r²SCAN": -4.8, "r²SCAN+rVV10": -4.6, "PBEsol": -4.8, "RPBE": -6.4}}, "under H₂O and H₂": {"100 °C": {"r²SCAN": -35.3, "r²SCAN+rVV10": -34.7, "PBEsol": -37.3, "RPBE": -38.3}, "400 °C": {"r²SCAN": -20.1, "r²SCAN+rVV10": -19.8, "PBEsol": -21.2, "RPBE": -21.7}, "800 °C": {"r²SCAN": -12.9, "r²SCAN+rVV10": -12.7, "PBEsol": -13.6, "RPBE": -13.9}}}, "r²SCAN's lowest form": {"form": "The guest is on a site of C, 0.21 Å from its centre. An atom of C (2.4 Å from the guest) lies off the sites, or shares one.", "guest's nearest atoms' distances, Å": {"V": [2.09, 2.09, 2.09, 2.36, 2.36, 2.36], "C": [2.4]}, "guest's Bader charge, e": -1.3, "guest's Bader volume, Å³": 9.8, "quanta of the guest's vibrations, meV": [39, 39, 50], "relaxation volume, Å³": 8.9, "strain energy of the fixed cell, eV": 0.07, "atoms around the guest (x y z from it, Å)": "V -2.09 -0.10 0.10; V 0.10 2.09 0.10; V 0.10 -0.10 -2.09; V 0.01 -0.01 2.36; V 0.01 -2.36 0.01; V 2.36 -0.01 0.01; C 1.38 -1.38 1.38; C -1.97 1.97 0.11; C -1.97 -0.11 -1.97; C 0.11 1.97 -1.97; C -1.98 -0.11 2.19; C -1.98 -2.19 0.11; C 0.11 1.98 2.19; C 0.11 -2.19 -1.98; C 2.19 -0.11 -1.98; C 2.19 1.98 0.11; C 0.27 -2.12 2.12; C 2.12 -2.12 0.27; C 2.12 -0.27 2.12; V -1.96 1.96 -1.96; V -1.93 1.93 2.19; V -1.93 -2.19 -1.93"}}, "at the C vacancy": {"lone vacancy's formation energy, eV": {"r²SCAN": -0.55, "r²SCAN+rVV10": -0.45, "PBEsol": -0.58, "RPBE": -0.76}, "solution energy, with the making of the vacancy, eV": {"from O₂ gas": {"static": {"r²SCAN": -3.39, "r²SCAN+rVV10": -3.48, "PBEsol": -3.2, "RPBE": -2.77}, "with zero-point energies": {"r²SCAN": -3.38, "r²SCAN+rVV10": -3.47, "PBEsol": -3.19, "RPBE": -2.75}}, "from H₂O, leaving H₂": {"static": {"r²SCAN": -0.91, "r²SCAN+rVV10": -0.99, "PBEsol": -0.57, "RPBE": -0.4}, "with zero-point energies": {"r²SCAN": -1.15, "r²SCAN+rVV10": -1.23, "PBEsol": -0.8, "RPBE": -0.63}}}, "binding energy, eV": {"static": {"r²SCAN": 3.07, "r²SCAN+rVV10": 3.21, "PBEsol": 2.85, "RPBE": 2.57}, "with zero-point energies": {"r²SCAN": 3.07, "r²SCAN+rVV10": 3.21, "PBEsol": 2.85, "RPBE": 2.57}}, "agreement": "r²SCAN, r²SCAN+rVV10, PBEsol and RPBE put the static binding energy from 2.57 to 3.21 eV, a spread of 21% of r²SCAN's value.", "log₁₀ of the vacancies per host atom that would trap half of the guests": {"100 °C": {"r²SCAN": -40.9, "r²SCAN+rVV10": -42.8, "PBEsol": -37.9, "RPBE": -34.0}, "400 °C": {"r²SCAN": -22.4, "r²SCAN+rVV10": -23.4, "PBEsol": -20.7, "RPBE": -18.6}, "800 °C": {"r²SCAN": -13.8, "r²SCAN+rVV10": -14.5, "PBEsol": -12.8, "RPBE": -11.4}}, "in r²SCAN": {"form": "The guest is on a site of C, 0.0 Å from its centre.", "guest's nearest atoms' distances, Å": {"V": [2.2, 2.2, 2.2, 2.2, 2.2, 2.2]}, "guest's Bader charge, e": -1.32, "guest's Bader volume, Å³": 10.1, "quanta of the guest's vibrations, meV": [43, 43, 43], "relaxation volume, Å³": 1.1, "strain energy of the fixed cell, eV": 0.0, "atoms around the guest (x y z from it, Å)": "V -2.20 0.00 0.00; V 0.00 -2.20 0.00; V 0.00 0.00 2.20; V 0.00 0.00 -2.20; V 0.00 2.20 0.00; V 2.20 0.00 0.00; C 0.00 2.07 2.07; C 0.00 -2.07 -2.07; C 2.07 0.00 2.07; C 2.07 -2.07 0.00; C -2.07 0.00 -2.07; C -2.07 2.07 0.00; C 2.07 2.07 0.00; C 2.07 0.00 -2.07; C 0.00 2.07 -2.07; C -2.07 -2.07 0.00; C -2.07 0.00 2.07; C 0.00 -2.07 2.07"}}, "at the V vacancy": {"lone vacancy's formation energy, eV": {"r²SCAN": 4.51, "r²SCAN+rVV10": 4.73, "PBEsol": 4.19, "RPBE": 3.62}, "solution energy, with the making of the vacancy, eV": {"from O₂ gas": {"static": {"r²SCAN": 1.06, "r²SCAN+rVV10": 1.08, "PBEsol": 0.87, "RPBE": 1.03}, "with zero-point energies": {"r²SCAN": 1.08, "r²SCAN+rVV10": 1.1, "PBEsol": 0.89, "RPBE": 1.05}}, "from H₂O, leaving H₂": {"static": {"r²SCAN": 3.55, "r²SCAN+rVV10": 3.56, "PBEsol": 3.51, "RPBE": 3.39}, "with zero-point energies": {"r²SCAN": 3.31, "r²SCAN+rVV10": 3.33, "PBEsol": 3.28, "RPBE": 3.17}}}, "binding energy, eV": {"static": {"r²SCAN": 3.68, "r²SCAN+rVV10": 3.84, "PBEsol": 3.54, "RPBE": 3.15}, "with zero-point energies": {"r²SCAN": 3.67, "r²SCAN+rVV10": 3.83, "PBEsol": 3.53, "RPBE": 3.14}}, "agreement": "r²SCAN, r²SCAN+rVV10, PBEsol and RPBE put the static binding energy from 3.15 to 3.84 eV, a spread of 19% of r²SCAN's value.", "log₁₀ of the vacancies per host atom that would trap half of the guests": {"100 °C": {"r²SCAN": -48.9, "r²SCAN+rVV10": -51.1, "PBEsol": -47.0, "RPBE": -41.8}, "400 °C": {"r²SCAN": -26.8, "r²SCAN+rVV10": -28.0, "PBEsol": -25.7, "RPBE": -22.8}, "800 °C": {"r²SCAN": -16.5, "r²SCAN+rVV10": -17.3, "PBEsol": -15.9, "RPBE": -14.0}}, "the lone vacancy, in r²SCAN": "Its lowest form found isn't the plain one. Sites with no atom of their own within 0.7 Å: V (0.0 Å from the emptied site), C (2.1 Å from the emptied site), C (2.1 Å from the emptied site). An atom of C (0.8 Å from the emptied site) lies off the sites, or shares one. An atom of C (0.8 Å from the emptied site) lies off the sites, or shares one.", "in r²SCAN": {"form": "The guest is on a site of C, 0.13 Å from its centre. Sites with no atom of their own within 0.7 Å: V (2.2 Å from the guest), C (4.3 Å from the guest). An atom of C (2.7 Å from the guest) lies off the sites, or shares one. An atom of C (2.7 Å from the guest) lies off the sites, or shares one.", "guest's nearest atoms' distances, Å": {"V": [2.06, 2.17, 2.17, 2.17, 2.17]}, "guest's Bader charge, e": -1.25, "guest's Bader volume, Å³": 10.0, "quanta of the guest's vibrations, meV": [44, 46, 55], "relaxation volume, Å³": -0.3, "strain energy of the fixed cell, eV": 0.0, "atoms around the guest (x y z from it, Å)": "V 0.00 0.00 -2.06; V 0.01 -2.16 0.12; V -2.16 0.01 0.12; V 2.16 -0.01 0.12; V -0.01 2.16 0.12; C 0.52 0.52 2.61; C -0.52 -0.52 2.61; C -2.07 0.00 -1.94; C 0.00 -2.07 -1.94; C 0.00 2.07 -1.94; C 2.07 0.00 -1.94; C 1.88 0.04 2.23; C 0.04 1.88 2.23; C -0.04 -1.88 2.23; C -1.88 -0.04 2.23; C 2.07 -2.07 0.13; C -2.07 2.07 0.13; C 2.07 2.07 0.13; C -2.07 -2.07 0.13; V -2.05 -2.05 -1.93; V 2.05 2.05 -1.93; V 2.05 -2.05 -1.94"}}}, "run_times": ["a perfect crystal, relaxed in r²SCAN in VASP, 4 runs (1 to 2 atoms): 64 to 152 s each on 32 vCPUs (AMD EPYC, Intel Xeon).", "a perfect crystal, relaxed in PBEsol in VASP, 3 runs (1 to 2 atoms): 40 to 49 s each on 32 vCPUs (AMD EPYC).", "a perfect crystal, relaxed in RPBE in VASP, 3 runs (1 to 2 atoms): 35 to 57 s each on 32 vCPUs (AMD EPYC, Intel Xeon).", "a perfect crystal, relaxed in r²SCAN+rVV10 in VASP, 3 runs (1 to 2 atoms): 68 to 111 s each on 32 vCPUs (AMD EPYC).", "a reference gas, relaxed in r²SCAN in VASP, with its vibrations, 3 runs (2 to 3 atoms): 197 to 478 s each on 16 vCPUs (AMD EPYC).", "a reference gas, relaxed in PBEsol in VASP, with its vibrations, 3 runs (2 to 3 atoms): 195 to 297 s each on 16 vCPUs (AMD EPYC, Intel Xeon).", "a reference gas, relaxed in RPBE in VASP, with its vibrations, 3 runs (2 to 3 atoms): 90 to 297 s each on 16 vCPUs (AMD EPYC, Intel Xeon).", "a reference gas, relaxed in r²SCAN+rVV10 in VASP, with its vibrations, 3 runs (2 to 3 atoms): 550 to 1,077 s each on 16 vCPUs (AMD EPYC).", "single points in r²SCAN and r²SCAN+rVV10 in VASP, with Bader charges by critic2, and r²SCAN's levels on the fine mesh, 9 runs (127 to 129 atoms): 2,911 to 11,105 s each on 32 vCPUs (AMD EPYC, Intel Xeon).", "a PBEsol single point in VASP, on the coarse mesh, 9 runs (127 to 129 atoms): 967 to 1,564 s each on 16 vCPUs (AMD EPYC, Intel Xeon).", "a RPBE single point in VASP, on the coarse mesh, 9 runs (127 to 129 atoms): 1,138 to 1,527 s each on 16 vCPUs (AMD EPYC, Intel Xeon).", "a search for forms and paths with the learned potential PET-MAD-S 1.6, which only proposes structures (129 atoms): 5,095 s on 8 vCPUs (Intel Xeon).", "a search for forms and paths with the learned potential PET-OMAD-S 1.0, which only proposes structures (129 atoms): 3,804 s on 8 vCPUs (AMD EPYC).", "the choice of the next runs, with any further paths from the learned potential PET-MAD-S 1.6, 11 runs: 3 to 11 s each on 4 vCPUs (AMD EPYC, Intel Xeon).", "a r²SCAN single point in VASP, to screen a proposed structure, 58 runs (127 to 129 atoms): 676 to 1,555 s each on 16 vCPUs (AMD EPYC, Intel Xeon).", "a r²SCAN relaxation in VASP, with the guest's force constants, 3 runs (128 to 129 atoms): 4,354 to 7,580 s each on 32 vCPUs (AMD EPYC, Intel Xeon).", "a r²SCAN search for a saddle in VASP, with the guest's force constants and a descent to its ends, 4 runs (129 atoms): 8,401 to 12,077 s each on 32 vCPUs (AMD EPYC, Intel Xeon).", "a r²SCAN search for a saddle in VASP, from an elastic band, with the guest's force constants and a descent to its ends (129 atoms): 24,316 s on 32 vCPUs (AMD EPYC).", "PBEsol single points in VASP, with and without spin, 4 runs (128 to 129 atoms): 1,513 to 2,800 s each on 16 vCPUs (AMD EPYC, Intel Xeon).", "a search for single sites' forms with the learned potential PET-MAD-S 1.6, which only proposes structures, 2 runs (127 atoms): 349 to 352 s each on 4 vCPUs (Intel Xeon).", "a search for single sites' forms with the learned potential PET-OMat-S 1.0, which only proposes structures, 2 runs (127 atoms): 249 to 253 s each on 4 vCPUs (Intel Xeon).", "a r²SCAN relaxation in VASP, 5 runs (127 atoms): 1,426 to 2,489 s each on 32 vCPUs (AMD EPYC, Intel Xeon).", "a search for the guest's forms at a vacancy with the learned potential PET-MAD-S 1.6, which only proposes structures, 4 runs (128 atoms): 233 to 331 s each on 8 vCPUs (AMD EPYC, Intel Xeon).", "a search for the guest's forms at a vacancy with the learned potential PET-OMAD-S 1.0, which only proposes structures, 2 runs (128 atoms): 105 to 200 s each on 8 vCPUs (AMD EPYC, Intel Xeon)."]}